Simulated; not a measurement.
{"formula": "Zr2TiIr3", "space_group": "Immm", "property": "orbital make-up of the electronic states", "method": {"name": "r²SCAN, with Löwdin's projections of the states", "program": "our DFT code", "known_error": "In our tests on 61 crystals, our DFT code and VASP agreed within 0.05 eV on a centre and 1 point on a share nine times in ten, but another choice of orbitals often changes a share by 10 to 60% of itself, and typically moves a centre by 0.1 eV, or by 0.3 for an early metal's d and 0.7 for a metal's p."}, "notes": ["Our DFT code projects the states on free atoms' orbitals, made orthogonal by Löwdin's method, and our own script averages over energy, so counts and shares are approximate.", "A shell's centre is the mean energy of the middle 80% of its filled states, over all its element's atoms, and its marks are the means around their 10% and 90% points. Its count includes its share of the bonds, so a formally empty shell has one too.", "Energies are from the Fermi level, and states are counted down to −12 eV, or −17 for Zr 4d and Ti 3d. A shell may have gaps between its marks, so its centre is a mean and needn't be a level. Weight in a distant band can pull a mark far out, and the centre too.", "Densities of states are of both spins, and are converged to about 5%, except beside narrow peaks and in dips. Those at the Fermi level are averaged over about 0.1 eV, so beside a steep edge they take in its tail.", "The rest of the states lies in shells that aren't named, such as most elements' outer s, or in no orbital, as between the atoms. Most metals' empty p shells aren't projected on, so their neighbours' counts and shares take in part of that weight.", "These states are calculated without spin–orbit coupling, which would split Ir 5d."], "structure": {"cell": {"a": 3.154, "b": 4.398, "c": 14.852}, "sites": [["Zr", "4i", 0, 0, 0.3267], ["Ti", "2b", 0, 0.5, 0.5], ["Ir", "2d", 0.5, 0, 0.5], ["Ir", "4i", 0, 0, 0.1388]], "relaxed_in": "r²SCAN", "starting_structure": "a guess, made by putting other elements into another crystal's structure, and relaxing or resizing it with learned potentials"}, "values": {"filled_shells": {"Zr 4d": {"electrons_per_atom": 3.0, "centre_eV": -2.74, "lower_mark_eV": -5.0, "upper_mark_eV": -0.5}, "Ti 3d": {"electrons_per_atom": 2.8, "centre_eV": -2.99, "lower_mark_eV": -5.1, "upper_mark_eV": -0.5}, "Ir 5d": {"electrons_per_atom": 8.0, "centre_eV": -3.21, "lower_mark_eV": -4.8, "upper_mark_eV": -1.5}}, "states_at_the_fermi_level_per_eV_per_atom": 0.31, "mean_states_per_eV_per_atom_in_ranges_from_the_fermi_level": {"−1.5 to 0 eV": 0.63, "−0.3 to 0 eV": 0.5, "0 to 0.3 eV": 0.27, "0 to 1.5 eV": 0.72}, "shares_at_the_fermi_level_percent": {"Zr 4d": 33, "Ir 5d": 23, "Ti 3d": 18, "the rest": 27}, "states_at_the_fermi_level_per_eV_per_atom_of_its_element": {"Zr 4d": 0.31, "Ti 3d": 0.33, "Ir 5d": 0.14}}, "ground_state": {"method": "r²SCAN", "program": "our DFT code", "energy_above_hull_meV_per_atom": 0, "magnetic_order": "none"}, "notes_on_the_results": {"notes": ["Within 1.5 eV of the Fermi level the density of states, per eV and atom and averaged over about 0.1 eV, is highest (1.38) at the upper end of that range. Within 1.5 eV of the Fermi level it is lowest (0.27) at +0.20 eV."]}, "run_times": {"this_property": ["Our DFT code, r²SCAN single point with density of states (6 atoms, 12×12×12 k-mesh, 21×21×21 k-mesh for the density of states): 43 s on 16 vCPUs (AMD EPYC)."]}}